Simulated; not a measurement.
{"material": "Pcca BiGaO₃(001) on P2₁/c La₂Si₂O₇(011)", "family": "junctions of semiconductors and insulators", "design": {"substrate": "La2Si2O7", "film": "BiGaO3", "fit": 1}, "method": "One abrupt interface between two stoichiometric slabs in vacuum, at 0 K, with the film strained to the substrate. Indices are on the axes of each space group's standard setting. Each crystal was relaxed beforehand in r²SCAN+rVV10 in VASP. The learned potential PET-MAD ranked its faces and endings, and with D3 chose the arrangement, and but for magnetic metals and some other magnets set the film's thinning and inner displacements and each slab's far face, which DFT holds as they are. r²SCAN+rVV10 in our DFT code (PAW, 480 eV, dipole correction) relaxed up to 6 Å on each side of the interface, and the same atoms of each slab alone, for up to three pairs of endings. The values are those of the pair with the highest work of separation less the cost of its two cuts, which is the potential's less what the bare slabs gain in DFT. Band edges are those of the unstrained bulk crystals in HSE06, plus any spin–orbit shift from r²SCAN in VASP, lined up by the atoms' potentials in each slab's middle, and followed to the interface along any field there.", "check_against_measurements": {"summary": "The valence offsets were compared with published measurements on 103 pairs, whatever face was measured, and the conduction offsets on 40, many of them derived from measured gaps. They were 0.91 and 0.93 eV off (root mean square). Half of the valence offsets were within 0.38 eV, but 19 missed by over 1 eV, and the worst by 3.9 eV. Sorted afterwards, those with a face that is said to be made neutral by a partly filled plane, or with a warning of a field, did no better than predicting no change, and those with a gap of over 6 eV were about 1.2 eV off. The work and the dipole are unchecked. About a fifth of the library was added after this comparison: most of its magnets, ordered alloys and semimetals, every crystal of over 24 atoms, and those with Pr, Nd or a noble gas.", "properties": {"valence offset": {"bar": "missed, with a mean error in a change of 0.92 eV, against a bar of 0.35 and 1.76 for predicting no change", "least_change_taken_as_resolved": "0.95 eV"}, "conduction offset": {"bar": "missed, with a mean error in a change of 0.70 eV, against a bar of 0.35 and 1.42 for predicting no change", "least_change_taken_as_resolved": "0.95 eV"}}}, "warnings": ["Only those faces of La₂Si₂O₇ that have small cells were tried, so it may have one of lower energy.", "Nothing tests how far the two crystals would react in time, or whether this interface could be grown. Other faces, endings or oxygen contents can give very different values."], "caution": "Some of these results are doubtful; see the notes after them.", "substrate": {"formula": "La2Si2O7", "space_group": "P2_1/c", "lattice_lengths_A": [5.424, 8.746, 14.177], "face": "(011)", "cells_in_the_ending": 1, "outer_planes_before_relaxing": "La, La at 0.4 Å, O₂ at 0.9 Å, O₃ at 1.4 Å (the cut goes through a plane of La₂O, and leaves it partly filled, with La)", "on_the_relaxed_bare_face": "each element's outermost atom lies at a depth of 0.0 Å for La, 0.2 Å for O and 1.2 Å for Si", "hse06_gap_eV": 6.95, "r2scan_rvv10_gap_without_spin_orbit_coupling_eV": 5.57, "spin_orbit_coupling_included": true, "bare_ionisation_energy_eV": 6.8, "bare_electron_affinity_eV": -0.15}, "film": {"formula": "BiGaO3", "space_group": "Pcca", "lattice_lengths_A": [5.413, 5.143, 9.878], "face": "(001)", "cells_in_the_ending": 1, "outer_planes_before_relaxing": "O, BiGa at 1.2 Å, O₂ at 2.0 Å, O₂ at 3.0 Å (the cut goes through a plane of O₂, and leaves it partly filled, with O)", "on_the_relaxed_bare_face": "each element's outermost atom lies at a depth of 0.0 Å for O, 1.0 Å for Bi and 1.3 Å for Ga", "note": "The lattice lengths are the unstrained crystal's, and the bare levels the strained film's.", "hse06_gap_eV": 2.94, "r2scan_rvv10_gap_without_spin_orbit_coupling_eV": 2.34, "spin_orbit_coupling_included": true, "bare_ionisation_energy_eV": 7.09, "bare_electron_affinity_eV": 4.15}, "fit": "3 cells of BiGaO₃(001) on 1 of La₂Si₂O₇(011), with [100] along [100], in 85.6 Å² and 252 atoms; the film is strained by +2.3% and +0.2% in the plane and −1.6% along its normal", "values": {"valence_offset_eV": 0.06, "conduction_offset_eV": -3.95, "work_of_separation_J_per_m2": 0.77, "shortest_distance_across_A": 2.31, "interface_dipole_eV": 0.35, "alignment": "between types I and II, as the two valence edges are nearly level"}, "standard_errors": {}, "definitions": {"valence_offset_eV": "The film's valence edge less the substrate's.", "conduction_offset_eV": "The film's conduction edge less the substrate's.", "work_of_separation_J_per_m2": "The energy to part the interface into two relaxed slabs, with the film still strained.", "shortest_distance_across_A": "The shortest distance between an atom of the substrate and one of the film.", "interface_dipole_eV": "How far joining raises the film's levels against the substrate's, from where a common vacuum level puts them."}, "search": ["the learned potential PET-MAD, with D3's dispersion, relaxed 32 placings, and has a work of separation of 0.88 J/m² for this one", "La₂Si₂O₇ ends, before relaxing and in one cell of its face, in La, La at 0.4 Å, O₂ at 0.9 Å, O₃ at 1.4 Å (the cut goes through a plane of La₂O, and leaves it partly filled, with La)", "BiGaO₃ ends, before relaxing and in one cell of its face, in O, BiGa at 1.2 Å, O₂ at 2.0 Å, O₂ at 3.0 Å (the cut goes through a plane of O₂, and leaves it partly filled, with O)"], "other_endings": [], "bonding": "shortest distance across 2.31 Å (O–La, the film's atom first); contacts within 1.17 times their covalent radii and 0.7 Å of both atoms' shortest: O–La 3.5 per nm² at 2.31–2.54 Å, Bi–O 1.2 per nm² at 2.32 Å", "structure": {"cell_A": [[5.424, 0.0, 0.0], [-0.094, 15.782, 0.0], [0.0, 0.0, 56.0]], "symbols": "La La O O O O O La O Si O O Si O Si Si O O O La O O O O La O O O Si Si O Si O O Si O La O O O O O La La La La O O O O O La O Si O O Si O Si Si O O O La O O O O La O O O Si Si O Si O O Si O La O O O O O La La La La O O O O O La O Si O O Si O Si Si O O O La O O O O La O O O Si Si O Si O O Si O La O O O O O La La O Ga Bi O O O O Bi Ga O O Ga Bi O O O O Bi Ga O O Ga Bi O O O O Bi Ga O O Ga Bi O O O O Bi Ga O O Ga Bi O O O O Bi Ga O O Ga Bi O O O O Bi Ga O O Ga Bi O O O O Bi Ga O O Ga Bi O O O O Bi Ga O O Ga Bi O O O O Bi Ga O O Ga Bi O O O O Bi Ga O O Ga Bi O O O O Bi Ga O O Ga Bi O O O O Bi Ga O", "substrate_atoms": 132, "positions_from_the_learned_potential_A": [[4.16, 8.81, 7.04], [4.36, 2.79, 7.24], [2.6, 10.46, 7.25], [-0.06, 10.71, 7.61], [1.25, 2.45, 7.47], [4.0, 0.8, 7.86], [0.51, 7.66, 7.7], [3.93, 12.67, 8.25], [2.92, 4.25, 8.44], [1.4, 10.67, 8.35], [3.04, 7.55, 8.56], [0.16, 4.46, 8.51], [1.49, 3.54, 8.65], [5.3, 14.54, 8.92], [1.48, 7.85, 8.99], [4.06, 15.57, 9.1], [1.75, 12.05, 9.08], [2.79, 14.56, 9.24], [1.4, 9.43, 9.42], [4.2, 5.78, 9.89], [1.45, 2.93, 10.19], [1.0, 6.94, 10.22], [4.53, 12.32, 10.33], [4.27, 0.71, 10.45], [1.28, 13.65, 10.83], [3.96, 10.02, 11.41], [2.75, 4.85, 11.57], [3.74, 7.36, 11.66], [1.52, 3.78, 11.57], [4.14, 11.61, 11.72], [0.16, 4.64, 11.85], [4.21, 0.27, 12.0], [-0.08, 15.01, 12.35], [2.79, 12.22, 12.39], [3.97, 8.76, 12.4], [2.75, 15.26, 12.43], [1.4, 6.82, 12.55], [-0.04, 11.92, 12.72], [1.87, 2.88, 12.87], [4.5, 1.54, 12.96], [5.34, 8.67, 13.29], [2.75, 8.84, 13.5], [4.08, 3.81, 13.69], [1.36, 0.88, 13.85], [4.07, 13.66, 14.12], [1.35, 10.73, 14.28], [2.68, 5.7, 14.47], [0.09, 5.87, 14.68], [0.93, 13.0, 15.02], [3.55, 11.66, 15.11], [0.04, 2.62, 15.26], [4.02, 7.72, 15.42], [2.58, 15.06, 15.55], [1.45, 5.78, 15.58], [2.63, 2.32, 15.59], [-0.01, 15.32, 15.62], [1.21, 14.27, 15.97], [5.3, 9.88, 16.08], [1.28, 2.92, 16.27], [3.94, 10.74, 16.37], [1.74, 7.15, 16.38], [2.71, 9.69, 16.48], [1.45, 4.51, 16.58], [4.11, 0.99, 17.06], [1.22, 13.83, 17.53], [0.89, 2.11, 17.61], [4.54, 7.59, 17.65], [4.11, 11.64, 17.72], [1.32, 8.71, 18.19], [3.98, 5.18, 18.68], [2.71, 0.0, 18.77], [3.69, 2.54, 18.88], [1.39, 14.73, 18.88], [4.15, 6.77, 18.98], [0.03, 15.59, 19.17], [4.12, 11.21, 19.28], [5.34, 10.16, 19.63], [2.79, 7.38, 19.67], [3.97, 3.91, 19.68], [2.75, 10.42, 19.71], [1.4, 1.97, 19.83], [5.38, 7.08, 20.0], [1.78, 13.81, 20.15], [4.4, 12.47, 20.24], [5.34, 3.82, 20.57], [2.75, 3.99, 20.78], [3.98, 14.75, 20.97], [1.26, 11.81, 21.13], [4.07, 8.82, 21.4], [1.35, 5.88, 21.56], [2.68, 0.85, 21.75], [0.09, 1.02, 21.96], [0.93, 8.15, 22.3], [3.55, 6.81, 22.39], [-0.05, 13.55, 22.54], [4.02, 2.88, 22.7], [2.58, 10.21, 22.83], [1.45, 0.96, 22.84], [2.49, 13.28, 22.93], [0.01, 10.46, 22.87], [1.22, 9.41, 23.26], [5.29, 5.08, 23.39], [1.15, 13.9, 23.61], [3.91, 5.93, 23.67], [1.72, 2.37, 23.53], [2.73, 4.82, 23.68], [1.35, 15.51, 23.89], [4.06, 11.91, 24.43], [1.16, 8.9, 24.81], [0.7, 13.29, 25.02], [4.59, 2.4, 24.86], [3.92, 6.85, 25.0], [1.2, 3.92, 25.37], [4.13, 0.29, 26.45], [2.5, 10.94, 25.81], [3.43, 13.47, 26.2], [1.26, 9.93, 26.09], [4.1, 1.97, 26.33], [-0.03, 10.9, 26.18], [3.89, 6.19, 26.52], [5.22, 5.28, 26.56], [2.59, 2.37, 26.64], [3.93, 14.6, 27.21], [2.49, 5.41, 26.68], [1.41, 12.58, 27.2], [5.26, 2.42, 27.35], [1.49, 9.21, 27.5], [4.06, 7.28, 27.69], [-0.06, 14.37, 27.89], [2.74, 14.72, 28.33], [1.08, 7.03, 27.71], [1.27, 0.64, 27.43], [4.15, 2.75, 48.96], [3.19, 2.04, 47.61], [5.22, 14.74, 47.96], [3.34, 0.24, 47.31], [1.69, 3.01, 47.07], [4.41, 2.97, 46.34], [0.6, 0.18, 45.87], [2.41, 14.99, 45.57], [5.32, 1.76, 45.23], [3.84, 1.16, 44.24], [1.13, 2.64, 44.16], [2.51, 1.87, 43.14], [5.14, 15.03, 42.88], [1.69, 0.45, 42.28], [3.33, 3.3, 42.29], [0.61, 3.3, 41.26], [4.4, 0.45, 41.26], [2.43, 15.02, 40.66], [5.22, 1.87, 40.4], [3.87, 2.61, 39.34], [1.15, 1.14, 39.34], [2.51, 1.87, 38.28], [5.14, 15.02, 38.02], [3.35, 0.46, 37.42], [1.66, 3.29, 37.42], [4.38, 3.29, 36.4], [0.64, 0.46, 36.39], [2.43, 15.02, 35.8], [5.22, 1.87, 35.54], [3.86, 1.11, 34.49], [1.1, 2.6, 34.42], [2.59, 1.97, 33.47], [5.17, 15.04, 33.12], [1.72, 0.78, 32.34], [3.32, 3.52, 32.77], [0.66, 3.5, 31.44], [4.47, 0.71, 31.58], [2.61, 15.22, 30.71], [0.53, 1.7, 31.12], [1.52, 1.04, 29.73], [4.12, 8.01, 48.96], [3.16, 7.3, 47.61], [5.28, 4.22, 47.96], [3.31, 5.5, 47.31], [1.66, 8.27, 47.07], [4.38, 8.23, 46.34], [0.57, 5.44, 45.87], [2.47, 4.47, 45.57], [5.29, 7.02, 45.23], [3.81, 6.42, 44.24], [1.1, 7.9, 44.16], [2.48, 7.13, 43.14], [5.2, 4.51, 42.88], [1.66, 5.71, 42.28], [3.3, 8.56, 42.29], [0.58, 8.57, 41.26], [4.37, 5.71, 41.26], [2.49, 4.5, 40.66], [5.19, 7.13, 40.4], [3.83, 7.87, 39.34], [1.12, 6.4, 39.34], [2.48, 7.13, 38.28], [5.2, 4.5, 38.02], [3.32, 5.72, 37.42], [1.63, 8.55, 37.42], [4.35, 8.55, 36.4], [0.61, 5.72, 36.39], [2.49, 4.5, 35.8], [5.19, 7.13, 35.54], [3.82, 6.39, 34.51], [1.05, 7.86, 34.37], [2.58, 7.27, 33.46], [5.2, 4.5, 33.21], [1.67, 5.99, 32.41], [3.28, 8.79, 32.67], [0.59, 8.75, 31.33], [4.37, 5.94, 31.71], [2.6, 4.7, 30.85], [0.41, 6.94, 31.22], [1.35, 6.2, 29.86], [4.09, 13.27, 48.96], [3.13, 12.56, 47.61], [5.25, 9.48, 47.96], [3.28, 10.76, 47.31], [1.63, 13.53, 47.07], [4.35, 13.49, 46.34], [0.54, 10.7, 45.87], [2.44, 9.73, 45.57], [5.26, 12.28, 45.23], [3.77, 11.68, 44.24], [1.07, 13.16, 44.16], [2.45, 12.4, 43.14], [5.17, 9.77, 42.88], [1.63, 10.97, 42.28], [3.26, 13.82, 42.29], [0.55, 13.83, 41.26], [4.34, 10.97, 41.26], [2.46, 9.76, 40.66], [5.16, 12.4, 40.4], [3.8, 13.13, 39.34], [1.09, 11.66, 39.34], [2.45, 12.39, 38.28], [5.17, 9.76, 38.02], [3.29, 10.98, 37.42], [1.6, 13.81, 37.42], [4.32, 13.81, 36.4], [0.58, 10.98, 36.39], [2.46, 9.76, 35.8], [5.16, 12.39, 35.54], [3.8, 11.61, 34.47], [1.02, 13.08, 34.37], [2.54, 12.48, 33.43], [5.14, 9.81, 33.06], [1.66, 11.3, 32.24], [3.28, 14.04, 32.79], [0.56, 14.02, 31.36], [4.38, 11.21, 31.49], [2.53, 10.05, 30.62], [0.42, 12.24, 31.02], [1.42, 11.64, 29.62]], "relaxed_positions_A": [[4.16, 8.81, 7.04], [4.36, 2.79, 7.24], [2.6, 10.46, 7.25], [-0.06, 10.71, 7.61], [1.25, 2.45, 7.47], [4.0, 0.8, 7.86], [0.51, 7.66, 7.7], [3.93, 12.67, 8.25], [2.92, 4.25, 8.44], [1.4, 10.67, 8.35], [3.04, 7.55, 8.56], [0.16, 4.46, 8.51], [1.49, 3.54, 8.65], [5.3, 14.54, 8.92], [1.48, 7.85, 8.99], [4.06, 15.57, 9.1], [1.75, 12.05, 9.08], [2.79, 14.56, 9.24], [1.4, 9.43, 9.42], [4.2, 5.78, 9.89], [1.45, 2.93, 10.19], [1.0, 6.94, 10.22], [4.53, 12.32, 10.33], [4.27, 0.71, 10.45], [1.28, 13.65, 10.83], [3.96, 10.02, 11.41], [2.75, 4.85, 11.57], [3.74, 7.36, 11.66], [1.52, 3.78, 11.57], [4.14, 11.61, 11.72], [0.16, 4.64, 11.85], [4.21, 0.27, 12.0], [-0.08, 15.01, 12.35], [2.79, 12.22, 12.39], [3.97, 8.76, 12.4], [2.75, 15.26, 12.43], [1.4, 6.82, 12.55], [-0.04, 11.92, 12.72], [1.87, 2.88, 12.87], [4.5, 1.54, 12.96], [5.34, 8.67, 13.29], [2.75, 8.84, 13.5], [4.08, 3.81, 13.69], [1.36, 0.88, 13.85], [4.07, 13.66, 14.12], [1.35, 10.73, 14.28], [2.68, 5.7, 14.47], [0.09, 5.87, 14.68], [0.93, 13.0, 15.02], [3.55, 11.66, 15.11], [0.04, 2.62, 15.26], [4.02, 7.72, 15.42], [2.58, 15.06, 15.55], [1.45, 5.78, 15.58], [2.63, 2.32, 15.59], [-0.01, 15.32, 15.62], [1.21, 14.27, 15.97], [5.3, 9.88, 16.08], [1.28, 2.92, 16.27], [3.94, 10.74, 16.37], [1.74, 7.15, 16.38], [2.71, 9.69, 16.48], [1.45, 4.51, 16.58], [4.11, 0.99, 17.06], [1.22, 13.83, 17.53], [0.89, 2.11, 17.61], [4.54, 7.59, 17.65], [4.11, 11.64, 17.72], [1.32, 8.71, 18.19], [3.98, 5.18, 18.68], [2.71, 0.0, 18.77], [3.69, 2.54, 18.88], [1.39, 14.73, 18.88], [4.15, 6.77, 18.98], [0.03, 15.59, 19.17], [4.12, 11.21, 19.28], [5.34, 10.16, 19.63], [2.79, 7.38, 19.67], [3.97, 3.91, 19.68], [2.75, 10.42, 19.71], [1.4, 1.97, 19.83], [5.38, 7.08, 20.0], [1.78, 13.81, 20.15], [4.4, 12.47, 20.24], [5.34, 3.82, 20.57], [2.75, 3.99, 20.78], [3.98, 14.75, 20.97], [1.26, 11.81, 21.13], [4.07, 8.82, 21.4], [1.35, 5.88, 21.56], [2.68, 0.85, 21.75], [0.09, 1.02, 21.96], [0.93, 8.15, 22.3], [3.55, 6.81, 22.39], [-0.05, 13.55, 22.54], [4.02, 2.88, 22.7], [2.58, 10.21, 22.83], [1.45, 0.97, 22.84], [2.49, 13.29, 22.95], [0.01, 10.45, 22.92], [1.23, 9.4, 23.28], [5.29, 5.08, 23.41], [1.14, 13.92, 23.61], [3.91, 5.93, 23.67], [1.73, 2.36, 23.57], [2.73, 4.82, 23.69], [1.34, 15.53, 23.91], [4.05, 11.9, 24.35], [1.19, 8.88, 24.85], [0.65, 13.34, 25.02], [4.6, 2.46, 24.93], [3.93, 6.85, 25.01], [1.19, 3.95, 25.33], [3.99, 0.31, 26.35], [2.49, 10.98, 25.8], [3.4, 13.47, 26.13], [1.28, 9.96, 26.09], [4.06, 2.01, 26.38], [-0.04, 10.9, 26.18], [3.87, 6.18, 26.53], [5.17, 5.24, 26.6], [2.57, 2.45, 26.7], [3.88, 14.62, 27.12], [2.46, 5.44, 26.69], [1.36, 12.62, 27.13], [5.2, 2.31, 27.47], [1.52, 9.3, 27.55], [4.05, 7.31, 27.66], [-0.13, 14.43, 27.83], [2.66, 14.72, 28.21], [1.05, 7.1, 27.55], [1.24, 0.59, 27.14], [4.08, 2.69, 48.74], [3.12, 1.97, 47.38], [5.15, 14.67, 47.74], [3.27, 0.17, 47.08], [1.63, 2.94, 46.84], [4.35, 2.9, 46.11], [0.53, 0.12, 45.64], [2.34, 14.92, 45.34], [5.26, 1.7, 45.0], [3.77, 1.09, 44.01], [1.07, 2.57, 43.93], [2.44, 1.81, 42.91], [5.07, 14.96, 42.65], [1.62, 0.38, 42.06], [3.26, 3.24, 42.06], [0.54, 3.24, 41.03], [4.33, 0.38, 41.03], [2.36, 14.96, 40.43], [5.15, 1.81, 40.17], [3.8, 2.54, 39.11], [1.09, 1.07, 39.11], [2.44, 1.81, 38.05], [5.07, 14.96, 37.79], [3.28, 0.39, 37.2], [1.6, 3.22, 37.19], [4.31, 3.22, 36.17], [0.57, 0.39, 36.17], [2.36, 14.96, 35.57], [5.15, 1.81, 35.31], [3.79, 1.07, 34.28], [1.06, 2.55, 34.25], [2.52, 1.92, 33.24], [5.09, 15.02, 32.9], [1.61, 0.76, 32.13], [3.22, 3.48, 32.54], [0.58, 3.46, 31.18], [4.39, 0.67, 31.36], [2.52, 15.18, 30.48], [0.45, 1.65, 30.85], [1.5, 0.99, 29.52], [4.05, 7.95, 48.74], [3.09, 7.23, 47.38], [5.21, 4.15, 47.74], [3.24, 5.43, 47.08], [1.59, 8.2, 46.84], [4.31, 8.16, 46.11], [0.5, 5.38, 45.64], [2.4, 4.4, 45.34], [5.22, 6.96, 45.0], [3.74, 6.35, 44.01], [1.03, 7.83, 43.93], [2.41, 7.07, 42.91], [5.13, 4.44, 42.65], [1.59, 5.64, 42.06], [3.23, 8.5, 42.06], [0.51, 8.5, 41.03], [4.3, 5.64, 41.03], [2.42, 4.44, 40.43], [5.12, 7.07, 40.17], [3.77, 7.8, 39.11], [1.05, 6.33, 39.11], [2.41, 7.07, 38.05], [5.13, 4.44, 37.79], [3.25, 5.65, 37.2], [1.56, 8.48, 37.19], [4.28, 8.48, 36.17], [0.54, 5.65, 36.17], [2.42, 4.44, 35.57], [5.12, 7.07, 35.31], [3.76, 6.31, 34.29], [1.01, 7.79, 34.2], [2.52, 7.18, 33.23], [5.12, 4.44, 32.95], [1.59, 5.92, 32.19], [3.21, 8.7, 32.46], [0.51, 8.7, 31.1], [4.29, 5.88, 31.47], [2.51, 4.64, 30.56], [0.34, 6.88, 31.01], [1.33, 6.2, 29.66], [4.02, 13.21, 48.74], [3.06, 12.49, 47.38], [5.18, 9.41, 47.74], [3.21, 10.69, 47.08], [1.56, 13.46, 46.84], [4.28, 13.42, 46.11], [0.47, 10.64, 45.64], [2.37, 9.66, 45.34], [5.19, 12.22, 45.0], [3.71, 11.61, 44.01], [1.0, 13.09, 43.93], [2.38, 12.33, 42.91], [5.1, 9.7, 42.65], [1.56, 10.9, 42.06], [3.2, 13.76, 42.06], [0.48, 13.76, 41.03], [4.27, 10.9, 41.03], [2.39, 9.7, 40.43], [5.09, 12.33, 40.17], [3.73, 13.06, 39.11], [1.02, 11.59, 39.11], [2.38, 12.33, 38.05], [5.1, 9.7, 37.79], [3.22, 10.91, 37.2], [1.53, 13.74, 37.19], [4.25, 13.74, 36.17], [0.51, 10.91, 36.17], [2.39, 9.7, 35.57], [5.09, 12.33, 35.31], [3.73, 11.53, 34.27], [0.98, 13.02, 34.2], [2.47, 12.41, 33.24], [5.04, 9.75, 32.82], [1.58, 11.24, 32.06], [3.21, 13.99, 32.68], [0.45, 13.99, 31.17], [4.3, 11.15, 31.28], [2.41, 9.99, 30.33], [0.35, 12.2, 30.88], [1.39, 11.67, 29.48]], "largest_force_eV_per_A": 0.034}, "notes_on_the_results": {"warnings": ["Alone, the slab of La₂Si₂O₇ has states deep in its gap, as a face that isn't fully reconstructed does. Its bare levels, the dipole and the work may therefore be far from a real surface's, and so may the line-up where the crystals hardly bond.", "BiGaO₃'s bare levels, and so the dipole, are those of its partly filled plane, and may be far from a real surface's. So may the line-up, where the crystals hardly bond.", "The joined cell has rearranged, moving an atom of La in La₂Si₂O₇ by 1.8 Å, and another search could end elsewhere.", "Alone, the slab of La₂Si₂O₇ has rearranged, moving an atom of La by 2.4 Å. Its bare levels are that slab's, and the work is measured against it."]}, "run_times": ["structure search with the learned potential PET-MAD and D3 (252 atoms): 716 s on 16 vCPUs (AMD EPYC).", "r²SCAN+rVV10 potentials and edges of a bulk crystal in our DFT code, 2 runs (20 to 44 atoms): 7 to 11 s each on 16 vCPUs (AMD EPYC).", "HSE06 band edges of a bulk crystal in our DFT code, 2 runs (20 to 44 atoms): 19 to 26 s each on 60 vCPUs (AMD EPYC).", "r²SCAN+rVV10 relaxation of a slab in our DFT code, 4 runs (120 to 252 atoms): 171 to 3,717 s each on 16 vCPUs (AMD EPYC, Intel Xeon).", "r²SCAN+rVV10 single point of a slab in our DFT code, 3 runs (120 to 252 atoms): 68 to 362 s each on 16 vCPUs (AMD EPYC)."]}